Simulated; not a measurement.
{"what": "Loss of a proton from Cr(VI) with 1 × chloride, at a net charge of −1", "ligand": {"name": "chloride", "as_a_neutral_molecule": "HCl", "SMILES_without_its_movable_protons,_and_with_its_donors_numbered": "[Cl-:1]"}, "about": "An equilibrium in water at 25 °C and infinite dilution, of the sort that decides what wet etches, cleans and polishes dissolve and keep in solution. A complex here has one central atom, and is given in its lowest form found, with whatever number of bound waters that has. Ions and ligands are crossed to fill series, so many of these species would really precipitate, polymerise or react further, or form too slowly to be seen, and none of that is considered.", "series": ["Loss of a proton from M(VI) with 1 × chloride, at a net charge of −1", "Loss of a proton from Cr(VI) with 1 × L, at a net charge of −1", "Loss of a proton from Cr(VI) with n × chloride, at a net charge of −1", "Loss of a proton from Cr(VI) with 1 × chloride, at a net charge of q"], "method": "The learned potential OrbMol-v2, with a cheap continuum and corrections from DFT, searched the number of bound waters, the donors, the protons' places, the shape and the conformation. The lowest forms were then relaxed in B3LYP-D4 by PySCF, in C-PCM water with SMD's radii, with def2-SVP on H to F, def2-TZVP on heavier atoms (less the main groups' f functions), and diffuse functions on N, chalcogens and halogens.", "no_result": "No stable form of Cr(VI) with 1 × chloride, at a net charge of −2, was found. As DFT relaxed it: in 13 attempts, a ligand came off the centre. That doesn't show that there is none.", "run_times": ["a search by a learned potential (OrbMol-v2, with a cheap continuum), with single points and forces by B3LYP-D4 in C-PCM water in PySCF, 2 runs (8 to 10 atoms): 60 to 65 s each on 8 vCPUs (AMD EPYC, Intel Xeon).", "relaxation of the likeliest forms by B3LYP-D4 in C-PCM water, in PySCF, 3 runs (3 to 8 atoms): 17 to 117 s each on 4 vCPUs (AMD EPYC).", "a search by a learned potential (OrbMol-v2, with a cheap continuum and a closed-shell stand-in for the centre), with single points and forces by B3LYP-D4 in C-PCM water in PySCF, 2 runs (8 to 10 atoms): 68 to 69 s each on 8 vCPUs (Intel Xeon).", "a search by a learned potential (OrbMol-v2, with a cheap continuum), with single points by B3LYP-D4 in C-PCM water in PySCF (3 atoms): 18 s on 8 vCPUs (AMD EPYC).", "vibrations by B3LYP-D4 in C-PCM water, in PySCF, 2 runs (3 to 5 atoms): 5 to 44 s each on 4 vCPUs (AMD EPYC).", "def2-TZVPD single points in PySCF, in four functionals in SMD water, and in ωB97M-V also in C-PCM and a vacuum, 2 runs (3 to 5 atoms): 11 to 176 s each on 4 vCPUs (AMD EPYC).", "a search for forms with more bound waters by a learned potential (OrbMol-v2, with a cheap continuum), with single points by B3LYP-D4 in C-PCM water in PySCF (8 atoms): 20 s on 8 vCPUs (Intel Xeon).", "a search of outer waters by a learned potential (OrbMol-v2, with a cheap continuum) (41 atoms): 517 s on 32 vCPUs (AMD EPYC).", "relaxation with outer waters by B3LYP-D4 in C-PCM water, in PySCF, 2 runs (41 atoms): 1,467 to 2,621 s each on 16 vCPUs (AMD EPYC).", "a search of outer waters by a learned potential (OrbMol-v2, with a cheap continuum), with a closed-shell stand-in for the centre (41 atoms): 469 s on 32 vCPUs (Intel Xeon).", "vibrations with outer waters by B3LYP-D4 in C-PCM water, in PySCF (41 atoms): 2,081 s on 32 vCPUs (AMD EPYC).", "def2-TZVPD single points in PySCF, in three functionals in SMD water (41 atoms): 894 s on 16 vCPUs (AMD EPYC).", "relaxation of the likeliest forms by B3LYP-D4 in C-PCM water, in PySCF, 2 runs (10 atoms): 139 to 158 s each on 8 vCPUs (AMD EPYC)."]}